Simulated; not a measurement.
{"reaction": "Ru(tmm)(CO)2 + Si(OH)(CH3)(OSiH3)2 → RuH(OSi(CH3)(OSiH3)2)(tmm)(CO)2", "site": "Si(OH)(CH3)(OSiH3)2 stands for a silanol beside a methyl. The surface is a low-k SiOCH.", "fragment": "Ru(tmm)(CO)2 is a fragment of the precursor Ru(tmm)(CO)3, and the cost of making it is left out.", "what": "Oxidative addition. It breaks H–O, and makes Ru–H and Ru–O.", "abbreviations": {"tmm": "trimethylenemethane, C4H6"}, "about": "In area-selective deposition, unwanted growth often starts at a few sites or flaws of the surface that should stay bare. This is one first reaction at such a site, of a precursor, a fragment of one, an inhibitor, a co-reactant or a by-product. The second reactant is a small molecule that stands for one site of a surface, and its other groups only cap the bonds that would go on into the solid. It's free in the gas, so it lacks the solid's stiffness, crowding and neighbouring sites, and a cap that bends round and binds can set a value or a trend. Each molecule is taken as a monomer, though some dimerise, as many of Al's do. The entropies and rates are those of two free molecules, so they don't give a chance of sticking to a surface. The reaction was listed by rule, so the same pair may react faster in another way, and its molecules may never have been made. A complex may be held by a cap, and needn't be the lowest. Formulas show which atoms were joined at the start, and no multiple bonds.", "method": {"program": "PySCF 2.15.1, in Gaussian basis sets with density fitting. Elements beyond Kr have scalar-relativistic core potentials, and lighter ones no relativity.", "search": "The learned potential OrbMol-v2 searched each molecule's shapes, conformers and spins. It sought the path from random guesses with the bonds half made, and by drawing the free molecules together, and followed each saddle down on both sides. Isomers of one complex are taken to interconvert freely.", "structures": "The lowest few forms of each molecule and the lowest path's saddles were relaxed in ωB97X-D3(BJ), in def2-TZVP with def2-SVP on C and H. So were that path's intermediates, and the reactants' complex and the deepest one where the potential binds them by over 34 kJ/mol, in one whole spin. That functional also gave the harmonic vibrations (by finite differences), the dipoles, the Mayer bond orders and the Hirshfeld charges, whose free atoms are spherical, spin-restricted Hartree–Fock ones.", "energies": "Single points on those structures in def2-TZVPD, with no counterpoise correction. ωB97M-V is the main method, and each molecule has the spin that is lowest in it. Open shells are unrestricted, and so is a singlet saddle, pair's complex or molecule with a partly filled d shell, where ωB97X-D3(BJ) finds that lower. Those states were tested for stability only in that functional, from which the others start. The d⁰ molecules of Cr, Ru and Os were tested too, unless a doubt says otherwise, but are taken as open shells only where all four functionals prefer that by 8 kJ/mol or more, since exact exchange favours it. Other singlet molecules are restricted and untested. r²SCAN has no exact exchange, and usually puts barriers too low. Spin–orbit coupling is left out, but for the levels of free O, OH and halogen atoms, which are from separate first-order PBE0 runs in our DFT code.", "thermal_terms": "Ideal gases at 1 bar, of rigid rotors with unscaled harmonic vibrations, each in one conformer. The entropy of modes under about 100 cm⁻¹ is damped by Grimme's formula. All the methods share these terms.", "rates": "Transition-state theory from the free reactants over each saddle, with Eckart's tunnelling. That is in series with their meeting, as hard spheres 5 Å across, and with the products' parting, by detailed balance with such a meeting (or for a single product, with its falling apart at kT/h). They're forward rates, in the limit of high pressure, with any complex in a steady state. An error of 10 kJ/mol changes one eightfold at 300 °C. The shared entropies' error can be tenfold too, and isn't in the spread."}, "known_errors": ["Against measurements on small molecules, ωB97M-V missed three of our five marks. Its reaction enthalpies are off by 7 kJ/mol on average (8%) in 27 cases with no transition metal, which passed, and by 20 (24%) in 14 with one, which missed. Its 16 rates of abstraction are off threefold on average, which passed. Its 12 other rates are off twentyfold, and their changes between like cases by 106%, which missed. The worst are its only two of transition metals: Ti(NMe2)4 with NH3 is ten million times too slow, for no known reason, and Fe(CO)4 with H2, which changes spin, 20,000 times too fast. Its 20 activation energies are off by 7 kJ/mol (42%), which missed. In that order CCSD(T), which lacks that Ti case, is off by 6%, 16%, elevenfold, eightfold and 21%. Four more cases have no calculated rate. Nearly all the rates are of silanes and germanes, and none is of Mo, W, Ru, Rh or Ir, nor of an exchange between centres, a silylation, an addition to an oxo or a transfer of O.", "In 47 random cases with a rate, most of them small, a separate search from other random starts gave one over ten times higher in 1 (2%), by 300,000 times, and over ten times lower in 2.", "DFT refines only the potential's lowest saddle for a stage, unless that fails. ", "No site's model was checked against a measurement on a surface. So a small difference between two sites may be chance."], "molecules": {"Ru(tmm)(CO)2": {"spin": "singlet", "charges_e": ["Ru +0.34"], "dipole_D": 1.52, "symmetry_number": 1}, "Si(OH)(CH3)(OSiH3)2": {"spin": "singlet", "reacting_bonds": ["H–O 0.96 Å, order 0.93"], "dipole_D": 0.54, "symmetry_number": 1}, "RuH(OSi(CH3)(OSiH3)2)(tmm)(CO)2": {"search": "This form is from a further search, which tried other starts in this spin. It's 96 kJ/mol under the first search's in ωB97M-V, from which the path was sought.", "spin": "singlet", "other_spins_over_it_kJ_mol": {"triplet": {"ωB97M-V": 96.3, "PW6B95-D3(BJ)": 109.5, "PBE0-D3(BJ)": 107.6, "r²SCAN-D4": 104.9}}, "reacting_bonds": ["Ru–H 1.66 Å, order 0.55", "Ru–O 2.06 Å, order 0.57"], "charges_e": ["Ru +0.43"], "dipole_D": 3.88, "symmetry_number": 1}}, "the_parted_bond_in_the_product": "H–O 2.39 Å, order 0.03", "reaction_enthalpy_at_298_K_kJ_mol": {"ωB97M-V": 45.3, "PW6B95-D3(BJ)": 46.3, "PBE0-D3(BJ)": 41.4, "r²SCAN-D4": 23.3, "range": "23.0 kJ/mol, 59% of their mean size", "signs": "agree"}, "of_which_zero_point_kJ_mol": 0.3, "reaction_entropy_at_298_K_J_mol_K": -216.7, "ωB97M-V_reaction_free_energy_at_1_bar_kJ_mol": {"100 °C": 126.7, "200 °C": 149.0, "300 °C": 171.2, "400 °C": 193.4}, "paths": [{"whole_spin": "singlet", "tries": 300, "path": "The lowest found. A lower one may exist.", "stages": [{"saddle_between": "the reactants' complex and the product, by descents on the potential, whose saddle is like this one", "imaginary_mode_cm-1": "929i", "enthalpy_over_the_free_reactants_at_298_K_kJ_mol": {"ωB97M-V": 69.5, "PW6B95-D3(BJ)": 72.4, "PBE0-D3(BJ)": 67.1, "r²SCAN-D4": 49.4, "range": "23.0 kJ/mol, 36% of their mean size", "signs": "agree"}, "of_which_zero_point_kJ_mol": -6.9, "entropy_at_298_K_J_mol_K": -204.0, "parting": ["H–O 1.58 Å, order 0.16"], "forming": ["Ru–H 1.59 Å, order 0.59", "Ru–O 2.14 Å, order 0.47"], "other_bonds_between_the_two": ["C–H 1.86 Å, order 0.17"], "charge_on_the_first_reactants_atoms_e": 0.32, "structure_Å": "Ru 0.00 0.00 0.00; C -0.69 -1.54 -1.37; H -1.77 -1.64 -1.44; H -0.14 -2.48 -1.31; C -0.06 -0.41 -2.02; C -0.80 0.81 -1.87; H -0.31 1.75 -2.13; H -1.88 0.77 -1.99; C 1.34 -0.34 -1.71; H 1.89 0.58 -1.92; H 1.93 -1.26 -1.68; C 0.99 -1.07 1.28; O 1.54 -1.77 1.99; C -1.62 -0.18 0.95; O -2.62 -0.34 1.49; C 2.93 3.67 1.30; H 3.11 4.06 0.28; H 2.20 4.33 1.80; H 3.88 3.72 1.86; Si 2.30 1.94 1.23; O 0.92 1.89 0.40; H -0.49 1.29 0.80; O 2.10 1.35 2.76; Si 0.95 1.54 3.91; H -0.21 0.64 3.63; H 1.52 1.18 5.23; H 0.45 2.94 3.94; O 3.43 0.97 0.55; Si 4.51 -0.21 0.86; H 4.11 -1.44 0.12; H 5.85 0.21 0.38; H 4.58 -0.51 2.31"}], "lowest_complexes_found": [{"what": "the reactants' complex", "enthalpy_over_the_free_reactants_at_298_K_kJ_mol": {"ωB97M-V": -129.4, "PW6B95-D3(BJ)": -119.8, "PBE0-D3(BJ)": -133.2, "r²SCAN-D4": -126.8, "range": "13.4 kJ/mol, 11% of their mean size", "signs": "agree"}, "entropy_at_298_K_J_mol_K": -209.5, "parting": ["H–O 0.96 Å, order 0.91"], "forming": ["Ru–H 3.34 Å, order 0.00", "Ru–O 4.08 Å, order 0.00"], "other_bonds_between_the_two": ["Ru–Si 2.45 Å, order 0.62", "Ru–H 1.64 Å, order 0.50", "C–Si 2.79 Å, order 0.15"], "charge_on_the_first_reactants_atoms_e": 0.14}]}], "rates": {"°C": [100, 200, 300, 400], "log10_rate_constant_cm3_per_molecule_and_s": {"ωB97M-V": [-26.7, -24.6, -23.3, -22.3], "PW6B95-D3(BJ)": [-27.1, -24.9, -23.5, -22.5], "PBE0-D3(BJ)": [-26.3, -24.4, -23.0, -22.1], "r²SCAN-D4": [-23.8, -22.4, -21.4, -20.7], "range": [3.3, 2.5, 2.1, 1.8]}, "ωB97M-V_log10_chance_per_collision": [-17.0, -15.0, -13.7, -12.8], "ωB97M-V_limited_at_300_°C_by": "a saddle", "ωB97M-V_tunnelling_factor_at_the_highest_saddle": [1.8, 1.4, 1.3, 1.2]}, "doubts": ["Some of these results are doubtful; see the notes after them."], "notes_on_the_results": {"doubts": ["The pair has a bound form at -129 kJ/mol in ωB97M-V, far under both the free reactants and the products. Unless only a cap holds that, the molecule may stay on the site instead, or react in another way.", "In the product the new H bridges the metal and a ligand's carbon (C–H 1.49 Å, order 0.35), so it's no plain hydride.", "In ωB97X-D3(BJ) RuH(OSi(CH3)(OSiH3)2)(tmm)(CO)2 has a singlet form at least 128 kJ/mol lower, in which a new C–H bond has formed and a ligand has left the Ru, so it may not last."]}, "run_times": ["search over shapes, conformers and spins, with the learned potential OrbMol-v2, 2 runs (15 to 17 atoms): 71 to 109 s each on 4 vCPUs (AMD EPYC).", "ωB97X-D3(BJ) relaxations and vibrations, and single points in four functionals, in PySCF, 2 runs (15 to 17 atoms): 1,134 to 1,464 s each on 8 vCPUs (AMD EPYC).", "search over shapes, conformers and spins, with the learned potential OrbMol-v2 (32 atoms): 341 s on 16 vCPUs (AMD EPYC).", "ωB97X-D3(BJ) relaxations and vibrations, and single points in four functionals, in PySCF, 4 runs (32 atoms): 9,453 to 17,678 s each on 32 vCPUs (AMD EPYC, Intel Xeon).", "search for a reaction's path, with the learned potential OrbMol-v2, 6 runs (32 atoms): 1,471 to 2,506 s each on 16 vCPUs (AMD EPYC).", "ωB97X-D3(BJ) saddle search and vibrations, and single points in four functionals, in PySCF, 2 runs (32 atoms): 4,102 to 8,312 s each on 32 vCPUs (AMD EPYC).", "ωB97X-D3(BJ) relaxation of a complex, its vibrations, and single points in four functionals, in PySCF (32 atoms): 9,747 s on 32 vCPUs (AMD EPYC).", "search for forms with the ligands in other places, with the learned potential OrbMol-v2 (32 atoms): 124 s on 4 vCPUs (AMD EPYC)."]}